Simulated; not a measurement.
{"material": "P6₃/mmc Zn(0001) on P6₃/mmc Na₃Sb(0001)", "family": "metals on semiconductors and insulators", "design": {"substrate": "Na3Sb", "film": "Zn", "fit": 1}, "method": "One abrupt interface between two stoichiometric slabs in vacuum, at 0 K, with the film strained to the substrate. Indices are on the axes of each space group's standard setting. Each crystal was relaxed beforehand in r²SCAN+rVV10 in VASP. The learned potential PET-MAD ranked its faces and endings, and with D3 chose the arrangement, and but for magnetic metals and some other magnets set the film's thinning and inner displacements and each slab's far face, which DFT holds as they are. r²SCAN+rVV10 in our DFT code (PAW, 480 eV, dipole correction) relaxed up to 6 Å on each side of the interface, and the same atoms of each slab alone, for up to three pairs of endings. The values are those of the pair with the highest work of separation less the cost of its two cuts, which is the potential's less what the bare slabs gain in DFT. Band edges are those of the unstrained bulk crystals in HSE06, plus any spin–orbit shift from r²SCAN in VASP, lined up by the atoms' potentials in each slab's middle, and followed to the interface along any field there.", "check_against_measurements": {"summary": "The barriers were compared with published measurements on 249 pairs, whatever face was measured and with a pair's two barriers related by its measured gap, and were 0.45 eV off for electrons and 0.53 for holes (root mean square), with the largest misses on wide gaps. Their differences between two substrates under one metal beat predicting none, though for electrons only narrowly without the gaps of over 5 eV, but those between two metals on one substrate didn't: they were 0.44 eV off against 0.38, though 70% of those measured at 0.2 eV or more had the right sign. The works were compared with those of 62 pairs, mostly from liquid drops on ceramics or glass and then raised by 28% (the median by which the solid metals' calculated surface energies exceed their liquids' measured surface tensions), and were 0.76 J/m² too high on average, most of all on nitrides, SiC and diamond, and their differences were worse than predicting none (1.04 against 0.54 J/m²). The dipole is unchecked. Where two metals' barriers were calculated to differ by 0.65 eV or more, the measured difference was typically a third of that, so a ranking of metals is the calculation's, and may not hold in real contacts. The 25 electron barriers that were calculated at 0.6 eV or less, with 1.5 eV or more for holes, were 0.5 eV too low on average. About a fifth of the library was added after this comparison: most of its magnets, ordered alloys and semimetals, every crystal of over 24 atoms, and those with Pr, Nd or a noble gas. Eleven electron barriers with those metals, seven of them Cr's, were then 0.77 eV off, or 0.43 without Cr on BN, which was 2.2 eV too low. Three more were stopped unfinished.", "properties": {"electron barrier": {"bar": "missed, with an error in a change of substrate of 0.63 eV, against a bar of 0.40 and 1.31 for predicting no change", "least_change_taken_as_resolved": "0.65 eV"}, "hole barrier": {"bar": "missed, with an error in a change of substrate of 0.80 eV, against a bar of 0.40 and 1.71 for predicting no change", "least_change_taken_as_resolved": "0.8 eV"}}, "failed": {"a barrier's change between two metals on one substrate": "an error of 0.44 eV, against a bar of 0.40 and 0.38 for predicting no change", "work of separation": "an error in a change of 1.04 J/m², against a bar of 0.45 and 0.54 for predicting no change"}}, "warnings": ["Nothing tests how far the two crystals would react in time, or whether this interface could be grown. Other faces, endings or oxygen contents can give very different values."], "caution": "Some of these results are doubtful; see the notes after them.", "substrate": {"formula": "Na3Sb", "space_group": "P6_3/mmc", "lattice_lengths_A": [5.298, 5.298, 9.427], "face": "(0001)", "cells_in_the_ending": 1, "outer_planes_before_relaxing": "Na, NaSb at 1.6 Å", "on_the_relaxed_bare_face": "each element's outermost atom lies at a depth of 0.0 Å for Na and 1.4 Å for Sb", "hse06_gap_eV": 0.89, "r2scan_rvv10_gap_without_spin_orbit_coupling_eV": 0.99, "spin_orbit_coupling_included": true, "bare_ionisation_energy_eV": 3.05, "bare_electron_affinity_eV": 2.16}, "film": {"formula": "Zn", "space_group": "P6_3/mmc", "lattice_lengths_A": [2.628, 2.628, 4.727], "face": "(0001)", "cells_in_the_ending": 1, "outer_planes_before_relaxing": "Zn, Zn at 2.4 Å", "note": "The lattice lengths are the unstrained crystal's, and the bare levels the strained film's.", "bare_work_function_eV": 4.25}, "fit": "4 cells of Zn(0001) on 1 of Na₃Sb(0001), with [2-1-10] along [11-20], in 24.3 Å² and 40 atoms; the film is strained by +0.8% and +0.8% in the plane and −2.1% along its normal", "values": {"electron_barrier_eV": 0.15, "hole_barrier_eV": 0.74, "work_of_separation_J_per_m2": 0.64, "shortest_distance_across_A": 2.87, "interface_dipole_eV": 1.94}, "standard_errors": {}, "definitions": {"electron_barrier_eV": "The substrate's conduction edge less the Fermi level.", "hole_barrier_eV": "The Fermi level less the substrate's valence edge.", "work_of_separation_J_per_m2": "The energy to part the interface into two relaxed slabs, with the film still strained.", "shortest_distance_across_A": "The shortest distance between an atom of the substrate and one of the film.", "interface_dipole_eV": "How far joining raises the film's levels against the substrate's, from where a common vacuum level puts them."}, "search": ["the learned potential PET-MAD, with D3's dispersion, relaxed 32 placings, and has a work of separation of 0.85 J/m² for this one", "Na₃Sb ends, before relaxing and in one cell of its face, in Na, NaSb at 1.6 Å", "Zn ends, before relaxing and in one cell of its face, in Zn, Zn at 2.4 Å"], "other_endings": [], "bonding": "shortest distance across 2.87 Å (Zn–Sb, the film's atom first); contacts within 1.17 times their covalent radii and 0.7 Å of both atoms' shortest: Zn–Sb 4.1 per nm² at 2.87 Å, Zn–Na 12.3 per nm² at 2.95–2.97 Å", "structure": {"cell_A": [[5.298, 0.0, 0.0], [-2.649, 4.588, 0.0], [0.0, 0.0, 48.0]], "symbols": "Na Na Sb Na Na Na Sb Na Na Na Sb Na Na Na Sb Na Na Na Sb Na Zn Zn Zn Zn Zn Zn Zn Zn Zn Zn Zn Zn Zn Zn Zn Zn Zn Zn Zn Zn", "substrate_atoms": 20, "positions_from_the_learned_potential_A": [[0.01, 3.06, 7.42], [0.0, 0.0, 8.98], [2.65, 1.53, 8.82], [0.0, 3.06, 10.49], [2.65, 1.53, 12.01], [0.0, 0.0, 13.57], [-0.0, 3.06, 13.57], [2.65, 1.53, 15.14], [-0.0, 3.06, 16.72], [0.0, 0.0, 18.29], [2.65, 1.53, 18.29], [-0.0, 3.06, 19.86], [2.65, 1.53, 21.43], [0.0, 0.0, 23.0], [-0.0, 3.06, 23.0], [2.64, 1.53, 24.54], [-0.02, 3.07, 26.08], [5.24, 0.03, 28.43], [2.59, 1.55, 27.66], [-0.07, 3.08, 28.98], [2.57, 1.54, 40.58], [3.89, 2.31, 38.23], [2.57, 1.54, 35.96], [3.88, 2.3, 33.7], [2.57, 1.54, 30.51], [-0.08, 1.54, 40.58], [1.24, 2.31, 38.23], [-0.08, 1.54, 35.96], [1.26, 2.29, 33.7], [-0.08, 1.53, 31.48], [1.24, 3.84, 40.58], [5.22, 0.01, 38.23], [1.25, 3.84, 35.96], [5.22, 0.01, 33.72], [1.26, 3.85, 31.48], [-1.41, 3.84, 40.58], [2.57, 0.01, 38.23], [-1.4, 3.84, 35.96], [2.57, 0.04, 33.71], [-1.42, 3.84, 31.48]], "relaxed_positions_A": [[0.01, 3.06, 7.42], [0.0, 0.0, 8.98], [2.65, 1.53, 8.82], [0.0, 3.06, 10.49], [2.65, 1.53, 12.01], [0.0, 0.0, 13.57], [0.0, 3.06, 13.57], [2.65, 1.53, 15.14], [0.0, 3.06, 16.72], [0.0, 0.0, 18.29], [2.65, 1.53, 18.29], [0.0, 3.06, 19.86], [2.65, 1.53, 21.43], [0.0, 0.0, 23.0], [0.0, 3.06, 23.0], [2.64, 1.53, 24.57], [-0.02, 3.07, 26.1], [5.24, 0.02, 28.39], [2.59, 1.54, 27.69], [-0.07, 3.08, 29.0], [2.57, 1.55, 40.7], [3.89, 2.31, 38.35], [2.57, 1.54, 36.08], [3.87, 2.3, 33.75], [2.58, 1.54, 30.56], [-0.08, 1.55, 40.7], [1.24, 2.31, 38.35], [-0.08, 1.54, 36.08], [1.25, 2.31, 33.77], [-0.07, 1.53, 31.52], [1.24, 3.84, 40.7], [5.22, 0.01, 38.35], [1.25, 3.84, 36.08], [5.22, 0.02, 33.78], [1.27, 3.84, 31.52], [-1.41, 3.84, 40.7], [2.57, 0.01, 38.35], [-1.4, 3.84, 36.08], [2.57, 0.04, 33.75], [-1.4, 3.84, 31.54]], "largest_force_eV_per_A": 0.015}, "notes_on_the_results": {"known_limit": "Against measurements of liquid metals on crystals with a gap, this method's works of separation did worse than predicting no change. They are those of ideal, clean faces, and can be many times the measured ones, above all on diamond, SiC and nitrides. "}, "run_times": ["structure search with the learned potential PET-MAD and D3 (40 atoms): 66 s on 16 vCPUs (Intel Xeon).", "r²SCAN+rVV10 potentials and edges of a bulk crystal in our DFT code (8 atoms): 9 s on 16 vCPUs (AMD EPYC).", "HSE06 band edges of a bulk crystal in our DFT code (8 atoms): 10 s on 16 vCPUs (AMD EPYC).", "r²SCAN+rVV10 relaxation of a slab in our DFT code, 3 runs (20 to 40 atoms): 16 to 57 s each on 16 vCPUs (AMD EPYC, Intel Xeon).", "r²SCAN+rVV10 single point of a slab in our DFT code, 3 runs (20 to 40 atoms): 13 to 65 s each on 16 vCPUs (AMD EPYC)."]}